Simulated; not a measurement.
{"material": "Fm-3m CrN(100) on I4/mcm Ba₃TiS₅(001)", "family": "junctions of semiconductors and insulators", "design": {"substrate": "Ba3TiS5", "film": "CrN", "fit": 1}, "method": "One abrupt interface between two stoichiometric slabs in vacuum, at 0 K, with the film strained to the substrate. Indices are on the axes of each space group's standard setting. Each crystal was relaxed beforehand in r²SCAN+rVV10 in VASP. The learned potential PET-MAD ranked its faces and endings, and with D3 chose the arrangement, and but for magnetic metals and some other magnets set the film's thinning and inner displacements and each slab's far face, which DFT holds as they are. r²SCAN+rVV10 in our DFT code (PAW, 480 eV, dipole correction) relaxed up to 6 Å on each side of the interface, and the same atoms of each slab alone, for up to three pairs of endings. The values are those of the pair with the highest work of separation less the cost of its two cuts, which is the potential's less what the bare slabs gain in DFT. Band edges are those of the unstrained bulk crystals in HSE06, plus any spin–orbit shift from r²SCAN in VASP, lined up by the atoms' potentials in each slab's middle, and followed to the interface along any field there.", "check_against_measurements": {"summary": "The valence offsets were compared with published measurements on 103 pairs, whatever face was measured, and the conduction offsets on 40, many of them derived from measured gaps. They were 0.91 and 0.93 eV off (root mean square). Half of the valence offsets were within 0.38 eV, but 19 missed by over 1 eV, and the worst by 3.9 eV. Sorted afterwards, those with a face that is said to be made neutral by a partly filled plane, or with a warning of a field, did no better than predicting no change, and those with a gap of over 6 eV were about 1.2 eV off. The work and the dipole are unchecked. About a fifth of the library was added after this comparison: most of its magnets, ordered alloys and semimetals, every crystal of over 24 atoms, and those with Pr, Nd or a noble gas.", "properties": {"valence offset": {"bar": "missed, with a mean error in a change of 0.92 eV, against a bar of 0.35 and 1.76 for predicting no change", "least_change_taken_as_resolved": "0.95 eV"}, "conduction offset": {"bar": "missed, with a mean error in a change of 0.70 eV, against a bar of 0.35 and 1.42 for predicting no change", "least_change_taken_as_resolved": "0.95 eV"}}}, "known_limit": "Our DFT code often warns that a k-mesh, which is shifted off Γ, lacks the crystal's symmetry. For 107 bulk crystals with that warning, the HSE06 gaps were within 0.1 eV of VASP's. Its effect on the slabs is untested.", "warnings": ["Real CrN has another antiferromagnetic order than this one.", "HSE06 can miss a magnet's gap by over 1 eV. It makes those of iron(III)'s and chromium(III)'s oxides too wide, and those of manganese(II)'s compounds too narrow.", "Nothing tests how far the two crystals would react in time, or whether this interface could be grown. Other faces, endings or oxygen contents can give very different values."], "caution": "Some of these results are doubtful; see the notes after them.", "substrate": {"formula": "Ba3TiS5", "space_group": "I4/mcm", "lattice_lengths_A": [8.427, 8.427, 13.868], "face": "(001)", "cells_in_the_ending": 1, "outer_planes_before_relaxing": "Ba₂S, S₄ at 2.1 Å (the cut goes through a plane of Ba₄S₂, and leaves it partly filled, with Ba₂S)", "on_the_relaxed_bare_face": "each element's outermost atom lies at a depth of 0.0 Å for S, 0.3 Å for Ba and 3.6 Å for Ti", "hse06_gap_eV": 2.2, "r2scan_rvv10_gap_without_spin_orbit_coupling_eV": 1.65, "spin_orbit_coupling_included": true, "bare_ionisation_energy_eV": 3.76, "bare_electron_affinity_eV": 1.55}, "film": {"formula": "CrN", "space_group": "Fm-3m", "lattice_lengths_A": [4.15, 4.15, 4.15], "face": "(100)", "cells_in_the_ending": 1, "outer_planes_before_relaxing": "Cr₂N₂, Cr₂N₂ at 2.1 Å", "on_the_relaxed_bare_face": "each element's outermost atom lies at a depth of 0.0 Å for N and 0.1 Å for Cr", "space_group_note": "The group is that without the spins. The cell was relaxed in a magnetic order of lower symmetry.", "note": "The lattice lengths are the unstrained crystal's, and the bare levels the strained film's.", "hse06_gap_eV": 1.62, "r2scan_rvv10_gap_without_spin_orbit_coupling_eV": 0.29, "spin_orbit_coupling_included": false, "bare_ionisation_energy_eV": 5.04, "bare_electron_affinity_eV": 3.42}, "fit": "4 cells of CrN(100) on 1 of Ba₃TiS₅(001), with [001] along [100], in 71.0 Å² and 230 atoms; the film is strained by +3.4% and −0.2% in the plane and −1.7% along its normal", "values": {"valence_offset_eV": -0.35, "conduction_offset_eV": -0.93, "work_of_separation_J_per_m2": 0.67, "shortest_distance_across_A": 2.37, "interface_dipole_eV": 0.93, "alignment": "staggered (type II), with the lower conduction edge in CrN and the higher valence edge in Ba₃TiS₅"}, "standard_errors": {}, "definitions": {"valence_offset_eV": "The film's valence edge less the substrate's.", "conduction_offset_eV": "The film's conduction edge less the substrate's.", "work_of_separation_J_per_m2": "The energy to part the interface into two relaxed slabs, with the film still strained.", "shortest_distance_across_A": "The shortest distance between an atom of the substrate and one of the film.", "interface_dipole_eV": "How far joining raises the film's levels against the substrate's, from where a common vacuum level puts them."}, "search": ["the learned potential PET-MAD, with D3's dispersion, relaxed 32 placings, and has a work of separation of 0.46 J/m² for this one", "Ba₃TiS₅ ends, before relaxing and in one cell of its face, in Ba₂S, S₄ at 2.1 Å (the cut goes through a plane of Ba₄S₂, and leaves it partly filled, with Ba₂S)", "CrN ends, before relaxing and in one cell of its face, in Cr₂N₂, Cr₂N₂ at 2.1 Å", "the potential has no spin, and was given Al in place of Cr", "in the search, magnetic CrN kept its bulk's structure throughout"], "other_endings": [], "bonding": "shortest distance across 2.37 Å (Cr–S, the film's atom first); contacts within 1.17 times their covalent radii and 0.7 Å of both atoms' shortest: Cr–S 1.4 per nm² at 2.37 Å, N–Ba 2.8 per nm² at 2.98–3.07 Å, Cr–Ba 5.6 per nm² at 3.27–3.68 Å", "magnetism": ["bulk CrN is antiferromagnetic, with 2.8 µB on Cr, which came lowest from 3 collinear starts in VASP's r²SCAN before it was relaxed, by 23 meV for each magnetic atom; longer and non-collinear orders weren't tried, and the real crystal's may differ", "in our DFT code's spheres, which differ from VASP's, its magnetic atoms nearest the interface have 2.2 to 2.5 µB on Cr, against 2.3 µB on Cr at the bare face; inside the slab they have 2.4 µB on Cr", "CrN's cells are counted as magnetic ones, and its slab's moments needn't cancel", "with spins started as in the bulk, the joined cell has 0.0 µB, and its parts 0.0"], "moments_of_the_structures_atoms_bohr_magnetons": [0.0, 0.0, 0.0, 0.0, 0.0, 0.0, 0.0, 0.0, 0.0, 0.0, -0.0, -0.0, 0.0, -0.0, -0.0, -0.0, -0.0, -0.0, -0.0, -0.0, 0.0, -0.0, 0.0, 0.0, 0.0, 0.0, 0.0, 0.0, -0.0, 0.0, 0.0, 0.0, 0.0, -0.0, -0.0, -0.0, -0.0, 0.0, 0.0, -0.0, -0.0, 0.0, 0.0, 0.0, -0.0, -0.0, -0.0, -0.0, 0.0, -0.0, -0.0, -0.0, -0.0, 0.01, 2.41, 0.0, -2.41, -0.0, 2.34, 0.04, -2.34, -0.04, 2.35, 0.0, -2.35, -0.0, 2.35, -0.0, -2.35, 0.0, 2.35, 0.0, -2.35, -0.0, 2.35, 0.0, -2.35, -0.0, 2.35, -0.0, -2.35, 0.0, 2.35, -0.0, -2.35, 0.0, 2.37, -0.01, -2.36, 0.0, 2.35, -0.03, -2.33, 0.03, 2.29, -0.02, -2.31, 0.02, 2.41, 0.0, -2.41, -0.0, 2.34, 0.04, -2.34, -0.04, 2.35, 0.0, -2.35, -0.0, 2.35, -0.0, -2.35, 0.0, 2.35, 0.0, -2.35, -0.0, 2.35, -0.0, -2.35, -0.0, 2.35, 0.0, -2.35, 0.0, 2.35, -0.0, -2.35, 0.0, 2.36, -0.0, -2.37, -0.0, 2.35, -0.04, -2.26, 0.01, 2.28, 0.01, -2.33, 0.02, 2.41, 0.0, -2.41, -0.0, 2.34, 0.04, -2.34, -0.04, 2.35, 0.0, -2.35, -0.0, 2.35, -0.0, -2.35, 0.0, 2.35, 0.0, -2.35, -0.0, 2.35, 0.0, -2.35, 0.0, 2.35, -0.0, -2.35, 0.0, 2.35, -0.0, -2.35, 0.0, 2.36, -0.0, -2.37, 0.0, 2.36, -0.03, -2.3, 0.04, 2.35, -0.0, -2.46, 0.02, 2.41, 0.0, -2.41, -0.0, 2.34, 0.04, -2.34, -0.04, 2.35, 0.0, -2.35, -0.0, 2.35, -0.0, -2.35, 0.0, 2.35, 0.0, -2.35, -0.0, 2.35, 0.0, -2.35, -0.0, 2.35, -0.0, -2.35, 0.0, 2.35, -0.0, -2.35, 0.0, 2.37, -0.01, -2.37, 0.01, 2.35, -0.04, -2.33, 0.04, 2.24, -0.02, -2.23, 0.02], "structure": {"cell_A": [[8.427, 0.0, 0.0], [0.0, 8.427, 0.0], [0.0, 0.0, 57.6]], "symbols": "Ba Ba S S S S S Ba Ba Ti Ti S S S S Ba Ba Ba Ba S S S S S S Ba Ba Ti Ti S S S S Ba Ba Ba Ba S S S S S S Ba Ba Ti Ti S S S S Ba Ba S Cr N Cr N Cr N Cr N Cr N Cr N Cr N Cr N Cr N Cr N Cr N Cr N Cr N Cr N Cr N Cr N Cr N Cr N Cr N Cr N Cr N Cr N Cr N Cr N Cr N Cr N Cr N Cr N Cr N Cr N Cr N Cr N Cr N Cr N Cr N Cr N Cr N Cr N Cr N Cr N Cr N Cr N Cr N Cr N Cr N Cr N Cr N Cr N Cr N Cr N Cr N Cr N Cr N Cr N Cr N Cr N Cr N Cr N Cr N Cr N Cr N Cr N Cr N Cr N Cr N Cr N Cr N Cr N Cr N Cr N Cr N Cr N Cr N Cr N Cr N Cr N Cr N Cr N Cr N Cr N Cr N Cr N Cr N Cr N Cr N Cr N Cr N Cr N", "substrate_atoms": 54, "positions_from_the_learned_potential_A": [[3.47, 6.87, 6.98], [1.35, 3.05, 7.09], [3.98, 4.1, 6.7], [1.26, 5.57, 8.88], [2.66, 0.92, 8.84], [7.3, 2.8, 9.03], [5.56, 7.11, 9.09], [4.33, 4.19, 10.29], [8.39, 0.0, 10.58], [4.16, 8.4, 10.28], [0.04, 4.24, 10.27], [2.99, 7.15, 11.72], [1.36, 3.02, 11.64], [5.36, 1.31, 11.63], [7.19, 5.41, 11.71], [7.07, 2.85, 13.77], [1.36, 5.57, 13.77], [5.57, 7.07, 13.77], [2.85, 1.36, 13.77], [0.0, 0.0, 13.77], [4.21, 4.21, 13.77], [5.47, 1.26, 15.88], [7.17, 5.47, 15.88], [2.96, 7.17, 15.88], [1.26, 2.96, 15.88], [0.0, 0.0, 17.24], [4.21, 4.21, 17.24], [0.0, 4.21, 17.24], [4.21, 0.0, 17.24], [7.17, 2.96, 18.6], [5.47, 7.17, 18.6], [1.26, 5.47, 18.6], [2.96, 1.26, 18.6], [2.85, 7.07, 20.7], [5.57, 1.36, 20.7], [1.36, 2.85, 20.7], [7.07, 5.57, 20.7], [4.21, 4.21, 20.7], [0.0, 0.0, 20.7], [1.31, 5.43, 22.79], [2.98, 1.25, 22.74], [7.2, 3.0, 22.76], [5.39, 7.13, 22.81], [4.32, 4.26, 24.14], [8.4, 8.42, 23.93], [4.18, 0.02, 24.19], [0.03, 4.2, 24.19], [2.72, 7.42, 25.59], [1.34, 2.9, 25.53], [5.54, 1.35, 25.36], [7.27, 5.59, 25.45], [1.31, 5.34, 27.4], [3.41, 1.53, 27.47], [3.95, 4.32, 27.95], [6.56, 3.05, 50.9], [6.56, 0.95, 50.9], [4.45, 0.95, 50.9], [0.24, 3.05, 50.9], [6.48, 0.87, 48.86], [4.37, 0.87, 48.86], [0.16, 2.98, 48.86], [6.48, 2.98, 48.86], [4.3, 0.79, 46.83], [0.08, 2.9, 46.83], [6.4, 2.9, 46.83], [6.4, 0.79, 46.83], [0.01, 2.82, 44.79], [6.33, 2.82, 44.79], [6.33, 0.72, 44.79], [4.22, 0.72, 44.79], [6.25, 2.75, 42.75], [6.25, 0.64, 42.75], [4.14, 0.64, 42.75], [8.36, 2.75, 42.75], [6.18, 0.57, 40.72], [4.07, 0.57, 40.72], [8.28, 2.67, 40.72], [6.18, 2.67, 40.72], [3.99, 0.49, 38.68], [8.21, 2.6, 38.68], [6.1, 2.6, 38.68], [6.1, 0.49, 38.68], [8.13, 2.52, 36.64], [6.02, 2.52, 36.64], [6.02, 0.41, 36.64], [3.92, 0.41, 36.64], [5.95, 2.44, 34.61], [5.95, 0.34, 34.61], [3.84, 0.34, 34.61], [8.05, 2.44, 34.61], [5.87, 0.26, 32.57], [3.76, 0.26, 32.57], [7.98, 2.37, 32.57], [5.87, 2.37, 32.57], [1.58, 2.29, 30.54], [7.9, 2.29, 30.54], [7.9, 0.18, 30.54], [5.79, 0.18, 30.54], [4.45, 5.16, 50.9], [4.45, 3.05, 50.9], [2.34, 3.05, 50.9], [6.56, 5.16, 50.9], [4.37, 2.98, 48.86], [2.27, 2.98, 48.86], [6.48, 5.08, 48.86], [4.37, 5.08, 48.86], [2.19, 2.9, 46.83], [6.4, 5.01, 46.83], [4.3, 5.01, 46.83], [4.3, 2.9, 46.83], [6.33, 4.93, 44.79], [4.22, 4.93, 44.79], [4.22, 2.82, 44.79], [2.11, 2.82, 44.79], [4.14, 4.86, 42.75], [4.14, 2.75, 42.75], [2.04, 2.75, 42.75], [6.25, 4.86, 42.75], [4.07, 2.67, 40.72], [1.96, 2.67, 40.72], [6.18, 4.78, 40.72], [4.07, 4.78, 40.72], [1.88, 2.6, 38.68], [6.1, 4.7, 38.68], [3.99, 4.7, 38.68], [3.99, 2.6, 38.68], [6.02, 4.63, 36.64], [3.92, 4.63, 36.64], [3.92, 2.52, 36.64], [1.81, 2.52, 36.64], [3.84, 4.55, 34.61], [3.84, 2.44, 34.61], [1.73, 2.44, 34.61], [5.95, 4.55, 34.61], [3.76, 2.37, 32.57], [1.66, 2.37, 32.57], [5.87, 4.47, 32.57], [3.76, 4.47, 32.57], [7.9, 4.4, 30.54], [5.79, 4.4, 30.54], [5.79, 2.29, 30.54], [3.69, 2.29, 30.54], [2.34, 7.27, 50.9], [2.34, 5.16, 50.9], [0.24, 5.16, 50.9], [4.45, 7.27, 50.9], [2.27, 5.08, 48.86], [0.16, 5.08, 48.86], [4.37, 7.19, 48.86], [2.27, 7.19, 48.86], [0.08, 5.01, 46.83], [4.3, 7.11, 46.83], [2.19, 7.11, 46.83], [2.19, 5.01, 46.83], [4.22, 7.04, 44.79], [2.11, 7.04, 44.79], [2.11, 4.93, 44.79], [0.01, 4.93, 44.79], [2.04, 6.96, 42.75], [2.04, 4.86, 42.75], [8.36, 4.86, 42.75], [4.14, 6.96, 42.75], [1.96, 4.78, 40.72], [8.28, 4.78, 40.72], [4.07, 6.89, 40.72], [1.96, 6.89, 40.72], [8.21, 4.7, 38.68], [3.99, 6.81, 38.68], [1.88, 6.81, 38.68], [1.88, 4.7, 38.68], [3.92, 6.73, 36.64], [1.81, 6.73, 36.64], [1.81, 4.63, 36.64], [8.13, 4.63, 36.64], [1.73, 6.66, 34.61], [1.73, 4.55, 34.61], [8.05, 4.55, 34.61], [3.84, 6.66, 34.61], [1.66, 4.47, 32.57], [7.98, 4.47, 32.57], [3.76, 6.58, 32.57], [1.66, 6.58, 32.57], [5.79, 6.5, 30.54], [3.69, 6.5, 30.54], [3.69, 4.4, 30.54], [1.58, 4.4, 30.54], [0.24, 0.95, 50.9], [0.24, 7.27, 50.9], [6.56, 7.27, 50.9], [2.34, 0.95, 50.9], [0.16, 7.19, 48.86], [6.48, 7.19, 48.86], [2.27, 0.87, 48.86], [0.16, 0.87, 48.86], [6.4, 7.11, 46.83], [2.19, 0.79, 46.83], [0.08, 0.79, 46.83], [0.08, 7.11, 46.83], [2.11, 0.72, 44.79], [0.01, 0.72, 44.79], [0.01, 7.04, 44.79], [6.33, 7.04, 44.79], [8.36, 0.64, 42.75], [8.36, 6.96, 42.75], [6.25, 6.96, 42.75], [2.04, 0.64, 42.75], [8.28, 6.89, 40.72], [6.18, 6.89, 40.72], [1.96, 0.57, 40.72], [8.28, 0.57, 40.72], [6.1, 6.81, 38.68], [1.88, 0.49, 38.68], [8.21, 0.49, 38.68], [8.21, 6.81, 38.68], [1.81, 0.41, 36.64], [8.13, 0.41, 36.64], [8.13, 6.73, 36.64], [6.02, 6.73, 36.64], [8.05, 0.34, 34.61], [8.05, 6.66, 34.61], [5.95, 6.66, 34.61], [1.73, 0.34, 34.61], [7.98, 6.58, 32.57], [5.87, 6.58, 32.57], [1.66, 0.26, 32.57], [7.98, 0.26, 32.57], [3.69, 0.18, 30.54], [1.58, 0.18, 30.54], [1.58, 6.5, 30.54], [7.9, 6.5, 30.54]], "relaxed_positions_A": [[3.47, 6.87, 6.98], [1.35, 3.05, 7.09], [3.98, 4.1, 6.7], [1.26, 5.57, 8.88], [2.66, 0.92, 8.84], [7.3, 2.8, 9.03], [5.56, 7.11, 9.09], [4.33, 4.19, 10.29], [8.39, 0.0, 10.58], [4.16, 8.4, 10.28], [0.04, 4.24, 10.27], [2.99, 7.15, 11.72], [1.36, 3.02, 11.64], [5.36, 1.31, 11.63], [7.19, 5.41, 11.71], [7.07, 2.85, 13.77], [1.36, 5.57, 13.77], [5.57, 7.07, 13.77], [2.85, 1.36, 13.77], [0.0, 0.0, 13.77], [4.21, 4.21, 13.77], [5.47, 1.26, 15.88], [7.17, 5.47, 15.88], [2.96, 7.17, 15.88], [1.26, 2.96, 15.88], [0.0, 0.0, 17.24], [4.21, 4.21, 17.24], [0.0, 4.21, 17.24], [4.21, 0.0, 17.24], [7.17, 2.96, 18.6], [5.47, 7.17, 18.6], [1.26, 5.47, 18.6], [2.96, 1.26, 18.6], [2.85, 7.07, 20.7], [5.57, 1.36, 20.7], [1.36, 2.85, 20.7], [7.07, 5.57, 20.7], [4.21, 4.21, 20.7], [0.0, 0.0, 20.7], [1.33, 5.43, 22.83], [2.98, 1.27, 22.78], [7.21, 3.01, 22.79], [5.38, 7.14, 22.85], [4.31, 4.21, 24.06], [8.4, 8.42, 23.92], [4.16, 0.02, 24.24], [0.04, 4.21, 24.23], [2.67, 7.48, 25.66], [1.35, 2.94, 25.61], [5.53, 1.35, 25.4], [7.29, 5.63, 25.47], [1.26, 5.4, 27.5], [3.39, 1.56, 27.53], [4.04, 4.42, 27.91], [6.54, 3.03, 50.84], [6.54, 0.93, 50.84], [4.43, 0.93, 50.84], [0.22, 3.03, 50.84], [6.46, 0.85, 48.81], [4.35, 0.85, 48.81], [0.14, 2.96, 48.81], [6.46, 2.96, 48.81], [4.28, 0.77, 46.77], [0.06, 2.88, 46.77], [6.38, 2.88, 46.77], [6.38, 0.77, 46.77], [-0.01, 2.8, 44.73], [6.31, 2.8, 44.73], [6.31, 0.7, 44.73], [4.2, 0.7, 44.73], [6.23, 2.73, 42.7], [6.23, 0.62, 42.7], [4.13, 0.62, 42.7], [8.34, 2.73, 42.7], [6.16, 0.55, 40.66], [4.05, 0.55, 40.66], [8.26, 2.65, 40.66], [6.16, 2.65, 40.66], [3.97, 0.47, 38.63], [8.19, 2.58, 38.63], [6.08, 2.58, 38.63], [6.08, 0.47, 38.63], [8.11, 2.5, 36.59], [6.0, 2.5, 36.59], [6.0, 0.39, 36.59], [3.9, 0.39, 36.59], [5.93, 2.43, 34.54], [5.94, 0.32, 34.54], [3.82, 0.32, 34.54], [8.04, 2.43, 34.54], [5.85, 0.24, 32.48], [3.77, 0.27, 32.48], [7.96, 2.35, 32.49], [5.88, 2.37, 32.46], [1.54, 2.28, 30.51], [7.9, 2.3, 30.44], [7.87, 0.16, 30.48], [5.79, 0.18, 30.42], [4.43, 5.14, 50.84], [4.43, 3.03, 50.84], [2.32, 3.03, 50.84], [6.54, 5.14, 50.84], [4.35, 2.96, 48.81], [2.25, 2.96, 48.81], [6.46, 5.06, 48.81], [4.35, 5.06, 48.81], [2.17, 2.88, 46.77], [6.38, 4.99, 46.77], [4.28, 4.99, 46.77], [4.28, 2.88, 46.77], [6.31, 4.91, 44.73], [4.2, 4.91, 44.73], [4.2, 2.8, 44.73], [2.09, 2.8, 44.73], [4.13, 4.84, 42.7], [4.13, 2.73, 42.7], [2.02, 2.73, 42.7], [6.23, 4.84, 42.7], [4.05, 2.65, 40.66], [1.94, 2.65, 40.66], [6.16, 4.76, 40.66], [4.05, 4.76, 40.66], [1.87, 2.58, 38.63], [6.08, 4.68, 38.63], [3.97, 4.68, 38.63], [3.97, 2.58, 38.63], [6.0, 4.61, 36.59], [3.9, 4.61, 36.59], [3.9, 2.5, 36.59], [1.79, 2.5, 36.59], [3.83, 4.54, 34.51], [3.83, 2.43, 34.54], [1.72, 2.44, 34.54], [5.94, 4.54, 34.56], [3.76, 2.38, 32.46], [1.67, 2.38, 32.45], [5.83, 4.45, 32.48], [3.75, 4.47, 32.47], [7.85, 4.36, 30.52], [5.82, 4.39, 30.5], [5.79, 2.29, 30.49], [3.69, 2.26, 30.42], [2.32, 7.25, 50.84], [2.32, 5.14, 50.84], [0.22, 5.14, 50.84], [4.43, 7.25, 50.84], [2.25, 5.06, 48.81], [0.14, 5.06, 48.81], [4.35, 7.17, 48.81], [2.25, 7.17, 48.81], [0.06, 4.99, 46.77], [4.28, 7.09, 46.77], [2.17, 7.09, 46.77], [2.17, 4.99, 46.77], [4.2, 7.02, 44.73], [2.09, 7.02, 44.73], [2.09, 4.91, 44.73], [-0.01, 4.91, 44.73], [2.02, 6.94, 42.7], [2.02, 4.84, 42.7], [8.34, 4.84, 42.7], [4.13, 6.94, 42.7], [1.94, 4.76, 40.66], [8.26, 4.76, 40.66], [4.05, 6.87, 40.66], [1.94, 6.87, 40.66], [8.19, 4.68, 38.63], [3.97, 6.79, 38.63], [1.87, 6.79, 38.63], [1.87, 4.68, 38.63], [3.9, 6.71, 36.59], [1.79, 6.71, 36.59], [1.79, 4.61, 36.59], [8.11, 4.61, 36.59], [1.72, 6.64, 34.55], [1.72, 4.54, 34.54], [8.04, 4.53, 34.54], [3.83, 6.64, 34.55], [1.67, 4.47, 32.45], [7.99, 4.48, 32.46], [3.75, 6.54, 32.48], [1.67, 6.59, 32.48], [5.76, 6.46, 30.46], [3.68, 6.52, 30.46], [3.71, 4.39, 30.26], [1.56, 4.42, 30.39], [0.22, 0.93, 50.84], [0.22, 7.25, 50.84], [6.54, 7.25, 50.84], [2.32, 0.93, 50.84], [0.14, 7.17, 48.81], [6.46, 7.17, 48.81], [2.25, 0.85, 48.81], [0.14, 0.85, 48.81], [6.38, 7.09, 46.77], [2.17, 0.77, 46.77], [0.06, 0.77, 46.77], [0.06, 7.09, 46.77], [2.09, 0.7, 44.73], [-0.01, 0.7, 44.73], [-0.01, 7.02, 44.73], [6.31, 7.02, 44.73], [8.34, 0.62, 42.7], [8.34, 6.94, 42.7], [6.23, 6.94, 42.7], [2.02, 0.62, 42.7], [8.26, 6.87, 40.66], [6.16, 6.87, 40.66], [1.94, 0.55, 40.66], [8.26, 0.55, 40.66], [6.08, 6.79, 38.63], [1.87, 0.47, 38.63], [8.19, 0.47, 38.63], [8.19, 6.79, 38.63], [1.79, 0.39, 36.59], [8.11, 0.39, 36.59], [8.11, 6.71, 36.59], [6.0, 6.71, 36.59], [8.04, 0.32, 34.54], [8.04, 6.65, 34.53], [5.93, 6.64, 34.54], [1.72, 0.33, 34.53], [7.96, 6.56, 32.47], [5.88, 6.58, 32.44], [1.64, 0.25, 32.49], [7.99, 0.27, 32.45], [3.68, 0.13, 30.55], [1.59, 0.19, 30.4], [1.59, 6.52, 30.55], [7.91, 6.5, 30.4]], "largest_force_eV_per_A": 0.075}, "notes_on_the_results": {"warnings": ["Ba₃TiS₅'s bare levels, and so the dipole, are those of its partly filled plane, and may be far from a real surface's. So may the line-up, where the crystals hardly bond."]}, "run_times": ["structure search with the learned potential PET-MAD and D3 (230 atoms): 272 s on 16 vCPUs (AMD EPYC).", "r²SCAN+rVV10 potentials and edges of a bulk crystal in our DFT code, 2 runs (4 to 18 atoms): 5 to 9 s each on 16 vCPUs (AMD EPYC).", "HSE06 band edges of a bulk crystal in our DFT code, 2 runs (4 to 18 atoms): 25 to 26 s each on 16 vCPUs (Intel Xeon).", "r²SCAN+rVV10 relaxation of a slab in our DFT code, 3 runs (54 to 230 atoms): 34 to 3,055 s each on 16 vCPUs (AMD EPYC, Intel Xeon).", "r²SCAN+rVV10 single point of a slab in our DFT code, 3 runs (54 to 230 atoms): 23 to 877 s each on 16 vCPUs (Intel Xeon)."]}